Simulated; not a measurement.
{"series": "Adsorption of water and the alcohols, ROH, on Ge(100)-(2×1), with one H on each dimer atom", "what_changes": "the group R", "about": "These values are gathered from the members' own records, and the series may have further members that aren't given here. A pair of members is compared in the methods that have both. The methods disagree on it if two put it in opposite orders, each by more than any stated margin, and it's otherwise too close to tell if one is within that margin. Signs are counted likewise. A percentage is null where the mean size is within the margin. Agreement between methods doesn't show that they're right.", "quantities": [{"quantity": "adsorption energy, in eV", "methods_and_checks": ["Plane-wave PAW DFT, with one adsorbate in a periodic slab's cell. A learned potential proposed the poses, r²SCAN+rVV10 relaxed the best, and the other functionals took its lowest structure, which they relaxed again on metals and left as it was elsewhere, so another form may be lower in them. Each value is for the lowest structure found in which the adsorbate stays whole, counted from the clean slab and the free adsorbate, and is negative for binding. A member that reacted in every start, or in effect in its lowest structure, is missing. Reactions weren't searched for and no barrier was calculated, so a member with no remark on a lower product may be only metastable too. Members can also differ in their cell, as each one's coverage shows, and unlike surfaces in their slab's thickness and in how fully they're ended."], "members": [{"member": "H2O", "note": "0.8 per nm²; no bond to the surface; its class is unchecked against measurements", "r²SCAN+rVV10": -0.26, "rev-vdW-DF2": -0.21, "RPBE-D3": -0.21, "HSE06-D3": -0.24, "ωB97M-V": -0.27}, {"member": "MeOH", "note": "0.8 per nm²; no bond to the surface; its class is unchecked against measurements", "r²SCAN+rVV10": -0.31, "rev-vdW-DF2": -0.27, "RPBE-D3": -0.25, "HSE06-D3": -0.3, "ωB97M-V": -0.35}, {"member": "EtOH", "note": "0.8 per nm²; no bond to the surface; its class is unchecked against measurements", "r²SCAN+rVV10": -0.35, "rev-vdW-DF2": -0.3, "RPBE-D3": -0.29, "HSE06-D3": -0.35, "ωB97M-V": -0.4}, {"member": "iPrOH", "note": "0.8 per nm²; no bond to the surface; its class is unchecked against measurements", "r²SCAN+rVV10": -0.37, "rev-vdW-DF2": -0.32, "RPBE-D3": -0.31, "HSE06-D3": -0.4, "ωB97M-V": -0.44}], "agreement": {"margin": 0.05, "all methods": {"on_each_member's_sign": {"agree": 4, "disagree": 0}, "on_each_pair's_order": {"agree": 2, "disagree": 0, "too_close_to_tell": 4}}, "rev-vdW-DF2 against r²SCAN+rVV10": {"on_each_member's_sign": {"agree": 4, "disagree": 0}, "on_each_pair's_order": {"agree": 2, "disagree": 0, "too_close_to_tell": 4}, "mean_difference": 0.0475, "mean_absolute_difference_as_percent_of_the_mean_size": 14.7, "mean_absolute_difference_in_changes_between_members_as_percent_of_their_mean_size": 8.1}, "RPBE-D3 against r²SCAN+rVV10": {"on_each_member's_sign": {"agree": 4, "disagree": 0}, "on_each_pair's_order": {"agree": 3, "disagree": 0, "too_close_to_tell": 3}, "mean_difference": 0.0575, "mean_absolute_difference_as_percent_of_the_mean_size": 17.8, "mean_absolute_difference_in_changes_between_members_as_percent_of_their_mean_size": 8.1}, "HSE06-D3 against r²SCAN+rVV10": {"on_each_member's_sign": {"agree": 4, "disagree": 0}, "on_each_pair's_order": {"agree": 3, "disagree": 0, "too_close_to_tell": 3}, "mean_difference": 0.0, "mean_absolute_difference_as_percent_of_the_mean_size": 4.7, "mean_absolute_difference_in_changes_between_members_as_percent_of_their_mean_size": 43.2}, "ωB97M-V against r²SCAN+rVV10": {"on_each_member's_sign": {"agree": 4, "disagree": 0}, "on_each_pair's_order": {"agree": 3, "disagree": 0, "too_close_to_tell": 3}, "mean_difference": -0.0425, "mean_absolute_difference_as_percent_of_the_mean_size": 13.2, "mean_absolute_difference_in_changes_between_members_as_percent_of_their_mean_size": 51.4}}}]}